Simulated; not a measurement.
{"material": "Cmcm BaZnOS(001) on P6₃/mmc SrAgP(0001)", "family": "junctions of semiconductors and insulators", "design": {"substrate": "SrAgP", "film": "BaZnOS", "fit": 1}, "method": "One abrupt interface between two stoichiometric slabs in vacuum, at 0 K, with the film strained to the substrate. Indices are on the axes of each space group's standard setting. Each crystal was relaxed beforehand in r²SCAN+rVV10 in VASP. The learned potential PET-MAD ranked its faces and endings, and with D3 chose the arrangement, and but for magnetic metals and some other magnets set the film's thinning and inner displacements and each slab's far face, which DFT holds as they are. r²SCAN+rVV10 in our DFT code (PAW, 480 eV, dipole correction) relaxed up to 6 Å on each side of the interface, and the same atoms of each slab alone, for up to three pairs of endings. The values are those of the pair with the highest work of separation less the cost of its two cuts, which is the potential's less what the bare slabs gain in DFT. Band edges are those of the unstrained bulk crystals in HSE06, plus any spin–orbit shift from r²SCAN in VASP, lined up by the atoms' potentials in each slab's middle, and followed to the interface along any field there.", "check_against_measurements": {"summary": "The valence offsets were compared with published measurements on 103 pairs, whatever face was measured, and the conduction offsets on 40, many of them derived from measured gaps. They were 0.91 and 0.93 eV off (root mean square). Half of the valence offsets were within 0.38 eV, but 19 missed by over 1 eV, and the worst by 3.9 eV. Sorted afterwards, those with a face that is said to be made neutral by a partly filled plane, or with a warning of a field, did no better than predicting no change, and those with a gap of over 6 eV were about 1.2 eV off. The work and the dipole are unchecked. About a fifth of the library was added after this comparison: most of its magnets, ordered alloys and semimetals, every crystal of over 24 atoms, and those with Pr, Nd or a noble gas.", "properties": {"valence offset": {"bar": "missed, with a mean error in a change of 0.92 eV, against a bar of 0.35 and 1.76 for predicting no change", "least_change_taken_as_resolved": "0.95 eV"}, "conduction offset": {"bar": "missed, with a mean error in a change of 0.70 eV, against a bar of 0.35 and 1.42 for predicting no change", "least_change_taken_as_resolved": "0.95 eV"}}}, "known_limit": "Our DFT code often warns that a k-mesh, which is shifted off Γ, lacks the crystal's symmetry. For 107 bulk crystals with that warning, the HSE06 gaps were within 0.1 eV of VASP's. Its effect on the slabs is untested.", "warnings": ["Nothing tests how far the two crystals would react in time, or whether this interface could be grown. Other faces, endings or oxygen contents can give very different values."], "caution": "Some of these results are doubtful; see the notes after them.", "substrate": {"formula": "SrAgP", "space_group": "P6_3/mmc", "lattice_lengths_A": [4.394, 4.394, 8.251], "face": "(0001)", "cells_in_the_ending": 2, "outer_planes_before_relaxing": "Sr, Ag₂P₂ at 2.1 Å", "on_the_relaxed_bare_face": "each element's outermost atom lies at a depth of 0.0 Å for Sr, 1.5 Å for Ag and 1.5 Å for P", "hse06_gap_eV": 0.94, "r2scan_rvv10_gap_without_spin_orbit_coupling_eV": 0.6, "spin_orbit_coupling_included": true, "bare_ionisation_energy_eV": 1.46, "bare_electron_affinity_eV": 0.52}, "film": {"formula": "BaZnOS", "space_group": "Cmcm", "lattice_lengths_A": [3.932, 12.838, 6.094], "face": "(001)", "cells_in_the_ending": 2, "outer_planes_before_relaxing": "BaZnS, O₂ at 1.5 Å", "on_the_relaxed_bare_face": "each element's outermost atom lies at a depth of 0.0 Å for S, 0.6 Å for Ba, 0.6 Å for Zn and 1.8 Å for O", "note": "The lattice lengths are the unstrained crystal's, and the bare levels the strained film's.", "hse06_gap_eV": 3.38, "r2scan_rvv10_gap_without_spin_orbit_coupling_eV": 2.62, "spin_orbit_coupling_included": true, "bare_ionisation_energy_eV": 4.83, "bare_electron_affinity_eV": 1.45}, "fit": "4 cells of BaZnOS(001) on 6 of SrAgP(0001), with [100] along [01-10], in 100.3 Å² and 204 atoms; the film is strained by +2.7% and −3.2% in the plane and +0.0% along its normal", "values": {"valence_offset_eV": -2.59, "conduction_offset_eV": -0.15, "work_of_separation_J_per_m2": 0.66, "shortest_distance_across_A": 2.36, "interface_dipole_eV": 0.78, "alignment": "staggered (type II), with the lower conduction edge in BaZnOS and the higher valence edge in SrAgP"}, "standard_errors": {}, "definitions": {"valence_offset_eV": "The film's valence edge less the substrate's.", "conduction_offset_eV": "The film's conduction edge less the substrate's.", "work_of_separation_J_per_m2": "The energy to part the interface into two relaxed slabs, with the film still strained.", "shortest_distance_across_A": "The shortest distance between an atom of the substrate and one of the film.", "interface_dipole_eV": "How far joining raises the film's levels against the substrate's, from where a common vacuum level puts them."}, "search": ["the learned potential PET-MAD, with D3's dispersion, relaxed 32 placings of 2 pairs of endings, and has a work of separation of 0.72 J/m² for this one", "SrAgP(0001) is made neutral by a partly filled outer plane, and ends, before relaxing and in 2 cells of its face, in Sr, Ag₂P₂ at 2.1 Å", "BaZnOS(001) is made neutral by a partly filled outer plane, and ends, before relaxing and in 2 cells of its face, in BaZnS, O₂ at 1.5 Å"], "other_endings": ["in the same DFT with SrAgP ending in AgP, Sr₂ at 2.1 Å, which ranks 0.16 J/m² behind: valence offset −1.18 eV, conduction offset +1.26 eV, dipole −0.90 eV and work of separation 0.63 J/m², with a bare ionisation energy of 4.56 eV for SrAgP and Zn–P nearest across (its joined cell's furthest atom, of S, moved 2.17 Å; less sure, for a rearranged joined cell and the start of a reaction or of mixing)"], "bonding": "shortest distance across 2.36 Å (Zn–P, the film's atom first); contacts within 1.17 times their covalent radii and 0.7 Å of both atoms' shortest: Zn–P 2.0 per nm² at 2.36–2.57 Å, O–Sr 3.0 per nm² at 2.47–2.61 Å, S–Sr 2.0 per nm² at 2.59–3.09 Å, Zn–Sr 2.0 per nm² at 3.02–3.16 Å, Ba–P 1.0 per nm² at 3.25 Å, Ba–Sr 1.0 per nm² at 3.26 Å, Ba–Ag 2.0 per nm² at 3.42–3.50 Å", "structure": {"cell_A": [[-6.591, -3.805, 0.0], [6.591, -11.416, 0.0], [0.0, 0.0, 57.6]], "symbols": "Sr Ag P Ag P Sr Sr Ag P Ag P Sr Sr Ag P Ag P Sr Sr Ag P Ag P Sr Sr Ag P Ag P Sr Sr Ag P Ag P Sr Sr Ag P Ag P Sr Sr Ag P Ag P Sr Sr Ag P Ag P Sr Sr Ag P Ag P Sr Sr Ag P Ag P Sr Sr Ag P Ag P Sr Sr Ag P Ag P Sr Sr Ag P Ag P Sr Sr Ag P Ag P Sr Sr Ag P Ag P Sr Sr Ag P Ag P Sr Sr Ag P Ag P Sr Ba Zn S O O Ba Zn S Ba Zn S O O Ba Zn S Ba Zn S O O Ba Zn S Ba Zn S O O Ba Zn S Ba Zn S O O Ba Zn S Ba Zn S O O Ba Zn S Ba Zn S O O Ba Zn S Ba Zn S O O Ba Zn S Ba Zn S O O Ba Zn S Ba Zn S O O Ba Zn S Ba Zn S O O Ba Zn S Ba Zn S O O Ba Zn S", "substrate_atoms": 108, "positions_from_the_learned_potential_A": [[-2.11, -11.36, 7.06], [-0.12, -5.14, 8.51], [2.2, -6.34, 8.58], [-2.11, -8.83, 8.8], [-0.03, -10.17, 8.95], [4.36, -7.63, 10.81], [0.04, -7.59, 10.75], [2.2, -6.34, 12.84], [0.0, -5.07, 12.84], [0.0, -10.15, 12.84], [-2.2, -8.88, 12.84], [4.39, -7.61, 14.9], [0.0, -7.61, 14.9], [0.0, -5.07, 16.96], [2.2, -6.34, 16.96], [-2.2, -8.88, 16.96], [0.0, -10.15, 16.96], [4.39, -7.61, 19.02], [0.0, -7.61, 19.02], [2.2, -6.34, 21.09], [0.0, -5.07, 21.09], [0.0, -10.15, 21.09], [-2.2, -8.88, 21.09], [4.39, -7.61, 23.15], [0.0, -7.61, 23.15], [0.0, -5.07, 25.21], [2.2, -6.34, 25.21], [-2.2, -8.88, 25.21], [0.0, -10.15, 25.21], [4.3, -7.57, 27.28], [-0.0, -7.5, 27.36], [2.07, -6.28, 29.74], [-0.12, -5.09, 29.51], [-0.2, -10.06, 29.17], [-2.3, -8.94, 29.67], [-0.42, -7.53, 31.98], [-4.31, -7.56, 7.06], [-2.31, -1.34, 8.51], [0.0, -2.54, 8.58], [-4.31, -5.02, 8.8], [-2.23, -6.36, 8.95], [2.16, -3.83, 10.81], [-2.15, -3.78, 10.75], [0.0, -2.54, 12.84], [-2.2, -1.27, 12.84], [-2.2, -6.34, 12.84], [-4.39, -5.07, 12.84], [2.2, -3.81, 14.9], [-2.2, -3.81, 14.9], [-2.2, -1.27, 16.96], [0.0, -2.54, 16.96], [-4.39, -5.07, 16.96], [-2.2, -6.34, 16.96], [2.2, -3.81, 19.02], [-2.2, -3.81, 19.02], [0.0, -2.54, 21.09], [-2.2, -1.27, 21.09], [-2.2, -6.34, 21.09], [-4.39, -5.07, 21.09], [2.2, -3.81, 23.15], [-2.2, -3.81, 23.15], [-2.2, -1.27, 25.21], [0.0, -2.54, 25.21], [-4.39, -5.07, 25.21], [-2.2, -6.34, 25.21], [2.12, -3.84, 27.47], [-2.11, -3.88, 27.32], [0.06, -2.54, 29.64], [-2.12, -1.32, 29.29], [-2.27, -6.45, 29.53], [-4.39, -5.11, 29.37], [-2.33, -3.95, 31.39], [0.09, -15.17, 7.06], [2.08, -8.95, 8.51], [4.39, -10.15, 8.58], [0.08, -12.64, 8.8], [2.16, -13.97, 8.95], [-0.03, -0.02, 10.81], [2.24, -11.39, 10.75], [4.39, -10.15, 12.84], [2.2, -8.88, 12.84], [2.2, -13.95, 12.84], [0.0, -12.68, 12.84], [0.0, 0.0, 14.9], [2.2, -11.42, 14.9], [2.2, -8.88, 16.96], [4.39, -10.15, 16.96], [0.0, -12.68, 16.96], [2.2, -13.95, 16.96], [0.0, 0.0, 19.02], [2.2, -11.42, 19.02], [4.39, -10.15, 21.09], [2.2, -8.88, 21.09], [2.2, -13.95, 21.09], [0.0, -12.68, 21.09], [0.0, 0.0, 23.15], [2.2, -11.42, 23.15], [2.2, -8.88, 25.21], [4.39, -10.15, 25.21], [0.0, -12.68, 25.21], [2.2, -13.95, 25.21], [-0.05, -0.09, 27.3], [2.23, -11.38, 27.04], [4.6, -9.91, 29.43], [2.13, -8.72, 29.23], [-4.36, -2.67, 29.07], [0.09, -12.66, 28.71], [2.12, -11.35, 30.2], [-0.77, -7.03, 49.92], [0.69, -1.95, 49.94], [-3.7, -5.77, 50.54], [-3.18, -2.86, 48.49], [-1.79, -9.08, 48.77], [-4.32, -4.68, 47.09], [-2.35, -8.09, 47.16], [-1.36, -6.01, 47.14], [3.98, -7.63, 47.2], [2.61, -12.88, 47.38], [0.3, -12.69, 47.32], [-3.43, -2.43, 45.6], [-1.72, -9.21, 45.69], [-0.81, -6.96, 44.14], [0.54, -1.7, 44.14], [-3.76, -5.66, 44.14], [0.84, -13.62, 44.14], [-1.11, -10.26, 44.14], [4.48, -8.51, 44.14], [-3.39, -2.49, 42.61], [-1.74, -9.15, 42.61], [-4.32, -4.68, 41.09], [-2.37, -8.04, 41.09], [-1.36, -5.99, 41.09], [3.92, -7.54, 41.09], [2.57, -12.8, 41.09], [0.28, -12.65, 41.09], [-3.39, -2.49, 39.57], [-1.74, -9.15, 39.57], [-0.81, -6.96, 38.04], [0.54, -1.7, 38.04], [-3.76, -5.66, 38.04], [0.84, -13.62, 38.04], [-1.11, -10.26, 38.04], [4.48, -8.51, 38.04], [-3.32, -2.61, 36.43], [-1.76, -9.06, 36.48], [-4.33, -4.76, 35.04], [-2.41, -8.09, 34.76], [-1.39, -5.93, 34.31], [3.92, -7.54, 34.92], [2.62, -12.91, 34.95], [0.34, -12.71, 35.09], [-3.29, -2.6, 33.32], [-1.63, -9.25, 33.39], [0.79, -13.82, 32.18], [-1.93, -10.18, 31.68], [4.62, -8.65, 32.07], [2.53, -5.13, 49.92], [-2.61, -3.85, 49.94], [-0.4, -3.87, 50.54], [0.12, -0.95, 48.49], [1.51, -7.17, 48.77], [-1.03, -2.78, 47.09], [0.94, -6.19, 47.16], [1.94, -4.11, 47.14], [0.68, -9.53, 47.2], [5.9, -10.97, 47.38], [3.6, -10.78, 47.32], [-0.13, -0.53, 45.6], [1.58, -7.31, 45.69], [2.49, -5.06, 44.14], [-2.75, -3.6, 44.14], [-0.47, -3.75, 44.14], [4.14, -11.72, 44.14], [2.19, -8.36, 44.14], [1.18, -10.41, 44.14], [-0.1, -0.59, 42.61], [1.55, -7.25, 42.61], [-1.02, -2.78, 41.09], [0.92, -6.14, 41.09], [1.93, -4.08, 41.09], [0.62, -9.44, 41.09], [5.87, -10.9, 41.09], [3.58, -10.74, 41.09], [-0.09, -0.59, 39.57], [1.56, -7.25, 39.57], [2.49, -5.06, 38.04], [-2.75, -3.6, 38.04], [-0.47, -3.75, 38.04], [4.14, -11.72, 38.04], [2.19, -8.36, 38.04], [1.18, -10.41, 38.04], [-0.07, -0.64, 36.55], [1.48, -7.21, 36.47], [-0.95, -2.81, 35.1], [0.98, -6.21, 34.74], [1.91, -4.11, 34.89], [0.6, -9.46, 35.13], [5.89, -10.91, 35.13], [3.6, -10.81, 35.17], [-0.05, -0.59, 33.61], [1.58, -7.53, 33.38], [4.37, -11.79, 32.43], [2.35, -8.65, 31.85], [1.21, -10.63, 32.52]], "relaxed_positions_A": [[-2.11, -11.36, 7.06], [-0.12, -5.14, 8.51], [2.2, -6.34, 8.58], [-2.11, -8.83, 8.8], [-0.03, -10.17, 8.95], [4.36, -7.63, 10.81], [0.04, -7.59, 10.75], [2.2, -6.34, 12.84], [0.0, -5.07, 12.84], [0.0, -10.15, 12.84], [-2.2, -8.88, 12.84], [4.39, -7.61, 14.9], [0.0, -7.61, 14.9], [0.0, -5.07, 16.96], [2.2, -6.34, 16.96], [-2.2, -8.88, 16.96], [0.0, -10.15, 16.96], [4.39, -7.61, 19.02], [0.0, -7.61, 19.02], [2.2, -6.34, 21.09], [0.0, -5.07, 21.09], [0.0, -10.15, 21.09], [-2.2, -8.88, 21.09], [4.39, -7.61, 23.15], [0.0, -7.61, 23.15], [0.0, -5.07, 25.21], [2.2, -6.34, 25.21], [-2.2, -8.88, 25.21], [0.0, -10.15, 25.21], [4.28, -7.59, 27.27], [0.0, -7.49, 27.35], [2.06, -6.23, 29.77], [-0.12, -5.07, 29.53], [-0.23, -10.04, 29.13], [-2.31, -8.92, 29.72], [-0.38, -7.51, 31.98], [-4.31, -7.56, 7.06], [-2.31, -1.34, 8.51], [0.0, -2.54, 8.58], [-4.31, -5.02, 8.8], [-2.23, -6.36, 8.95], [2.16, -3.83, 10.81], [-2.15, -3.78, 10.75], [0.0, -2.54, 12.84], [-2.2, -1.27, 12.84], [-2.2, -6.34, 12.84], [-4.39, -5.07, 12.84], [2.2, -3.81, 14.9], [-2.2, -3.81, 14.9], [-2.2, -1.27, 16.96], [0.0, -2.54, 16.96], [-4.39, -5.07, 16.96], [-2.2, -6.34, 16.96], [2.2, -3.81, 19.02], [-2.2, -3.81, 19.02], [0.0, -2.54, 21.09], [-2.2, -1.27, 21.09], [-2.2, -6.34, 21.09], [-4.39, -5.07, 21.09], [2.2, -3.81, 23.15], [-2.2, -3.81, 23.15], [-2.2, -1.27, 25.21], [0.0, -2.54, 25.21], [-4.39, -5.07, 25.21], [-2.2, -6.34, 25.21], [2.13, -3.82, 27.44], [-2.12, -3.87, 27.3], [0.06, -2.5, 29.65], [-2.15, -1.3, 29.34], [-2.29, -6.45, 29.56], [-4.39, -5.09, 29.42], [-2.31, -3.87, 31.3], [0.09, -15.17, 7.06], [2.08, -8.95, 8.51], [4.39, -10.15, 8.58], [0.08, -12.64, 8.8], [2.16, -13.97, 8.95], [-0.03, -0.02, 10.81], [2.24, -11.39, 10.75], [4.39, -10.15, 12.84], [2.2, -8.88, 12.84], [2.2, -13.95, 12.84], [0.0, -12.68, 12.84], [0.0, 0.0, 14.9], [2.2, -11.42, 14.9], [2.2, -8.88, 16.96], [4.39, -10.15, 16.96], [0.0, -12.68, 16.96], [2.2, -13.95, 16.96], [0.0, 0.0, 19.02], [2.2, -11.42, 19.02], [4.39, -10.15, 21.09], [2.2, -8.88, 21.09], [2.2, -13.95, 21.09], [0.0, -12.68, 21.09], [0.0, 0.0, 23.15], [2.2, -11.42, 23.15], [2.2, -8.88, 25.21], [4.39, -10.15, 25.21], [0.0, -12.68, 25.21], [2.2, -13.95, 25.21], [-0.06, -0.09, 27.27], [2.23, -11.38, 27.03], [4.59, -9.95, 29.45], [2.11, -8.7, 29.33], [-4.4, -2.66, 29.04], [0.07, -12.66, 28.69], [2.05, -11.34, 30.21], [-0.72, -7.08, 49.94], [0.74, -2.0, 49.96], [-3.65, -5.82, 50.56], [-3.13, -2.9, 48.51], [-1.74, -9.12, 48.79], [-4.27, -4.73, 47.1], [-2.31, -8.14, 47.18], [-1.31, -6.06, 47.16], [4.03, -7.68, 47.22], [2.65, -12.92, 47.39], [0.35, -12.73, 47.34], [-3.38, -2.48, 45.62], [-1.67, -9.26, 45.71], [-0.76, -7.01, 44.16], [0.59, -1.74, 44.16], [-3.71, -5.7, 44.16], [0.89, -13.67, 44.16], [-1.06, -10.31, 44.16], [4.52, -8.56, 44.16], [-3.34, -2.54, 42.63], [-1.7, -9.2, 42.63], [-4.27, -4.73, 41.11], [-2.33, -8.09, 41.11], [-1.32, -6.03, 41.11], [3.97, -7.58, 41.11], [2.62, -12.85, 41.11], [0.33, -12.69, 41.11], [-3.34, -2.54, 39.59], [-1.69, -9.2, 39.59], [-0.76, -7.01, 38.06], [0.59, -1.74, 38.06], [-3.71, -5.7, 38.06], [0.89, -13.67, 38.06], [-1.06, -10.31, 38.06], [4.52, -8.56, 38.06], [-3.29, -2.62, 36.49], [-1.74, -9.11, 36.53], [-4.28, -4.77, 35.03], [-2.37, -8.12, 34.8], [-1.32, -6.01, 34.5], [3.96, -7.57, 34.93], [2.65, -12.92, 34.98], [0.38, -12.74, 35.13], [-3.26, -2.62, 33.38], [-1.58, -9.27, 33.43], [0.84, -13.89, 32.17], [-1.97, -10.14, 31.71], [4.68, -8.62, 32.1], [2.58, -5.18, 49.94], [-2.56, -3.9, 49.96], [-0.35, -3.91, 50.56], [0.16, -1.0, 48.51], [1.56, -7.22, 48.79], [-0.98, -2.82, 47.1], [0.99, -6.24, 47.18], [1.99, -4.16, 47.16], [0.73, -9.58, 47.22], [5.95, -11.02, 47.39], [3.64, -10.83, 47.34], [-0.08, -0.58, 45.62], [1.63, -7.35, 45.71], [2.54, -5.1, 44.16], [-2.71, -3.65, 44.16], [-0.42, -3.8, 44.16], [4.18, -11.76, 44.16], [2.24, -8.4, 44.16], [1.23, -10.46, 44.16], [-0.05, -0.64, 42.63], [1.6, -7.29, 42.63], [-0.97, -2.83, 41.11], [0.97, -6.19, 41.11], [1.98, -4.13, 41.11], [0.67, -9.49, 41.11], [5.91, -10.94, 41.11], [3.63, -10.79, 41.11], [-0.04, -0.64, 39.59], [1.6, -7.3, 39.59], [2.54, -5.1, 38.06], [-2.71, -3.65, 38.06], [-0.42, -3.8, 38.06], [4.18, -11.76, 38.06], [2.24, -8.4, 38.06], [1.23, -10.46, 38.06], [-0.02, -0.67, 36.6], [1.55, -7.24, 36.53], [-0.92, -2.83, 35.09], [1.03, -6.24, 34.78], [1.95, -4.14, 34.91], [0.62, -9.46, 35.14], [5.93, -10.94, 35.16], [3.64, -10.84, 35.23], [-0.01, -0.62, 33.66], [1.61, -7.57, 33.43], [4.39, -11.76, 32.44], [2.4, -8.68, 31.88], [1.34, -10.69, 32.61]], "largest_force_eV_per_A": 0.076}, "notes_on_the_results": {"warnings": ["Alone, the slab of SrAgP has states deep in its gap, as a face that isn't fully reconstructed does. Its bare levels, the dipole and the work may therefore be far from a real surface's, and so may the line-up where the crystals hardly bond.", "BaZnOS's bare levels, and so the dipole, are those of its partly filled plane, and may be far from a real surface's. So may the line-up, where the crystals hardly bond.", "The joined cell has rearranged, moving an atom of Sr in SrAgP by 1.2 Å, and another search could end elsewhere.", "The crystals have begun to react or mix, and the values include that. These atoms have lost at least half of their shortest bonds to their own crystal, and are bonded to the other: 1 S of BaZnOS (from Zn to Sr)."]}, "run_times": ["structure search with the learned potential PET-MAD and D3 (204 atoms): 508 s on 16 vCPUs (AMD EPYC).", "r²SCAN+rVV10 potentials and edges of a bulk crystal in our DFT code, 2 runs (6 to 8 atoms): 4 to 7 s each on 16 vCPUs (AMD EPYC, Intel Xeon).", "HSE06 band edges of a bulk crystal in our DFT code, 2 runs (6 to 8 atoms): 10 to 20 s each on 16 vCPUs (AMD EPYC, Intel Xeon).", "r²SCAN+rVV10 relaxation of a slab in our DFT code, 5 runs (96 to 204 atoms): 111 to 1,252 s each on 16 vCPUs (AMD EPYC, Intel Xeon).", "r²SCAN+rVV10 single point of a slab in our DFT code (204 atoms): 1,612 s on 60 vCPUs (Intel Xeon).", "r²SCAN+rVV10 single point of a slab in our DFT code (108 atoms): 614 s on 16 vCPUs (AMD EPYC).", "r²SCAN+rVV10 single point of a slab in our DFT code, 3 runs (96 to 204 atoms): 71 to 443 s each on 16 vCPUs (AMD EPYC, Intel Xeon)."]}